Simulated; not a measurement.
{"formula": "SrSbF7", "space_group": "P-1", "property": "dielectric response", "method": {"name": "r²SCAN perturbation theory, at 0 K", "program": "dft", "known_error": "In our tests against measurements, in r²SCAN, electronic permittivities of main-group and closed-shell compounds were typically 4% too high (65 crystals), and static ones under 20 were 4% off (85, mostly measured at room temperature)."}, "notes": ["The indices and the reflectance, at normal incidence, hold well below the gap and above the vibrations, and the polarisability is by Clausius and Mossotti's relation. A single permittivity is a mean over directions, and the single index and the reflectance follow from the mean electronic permittivity. The principal indices are listed lowest first, and the birefringence is their spread.", "Tensors have x along a and y in the plane of a and b, and a Born tensor is that of the atom at its site's listed position, with a row for each direction of the field. An element's sites are numbered in the structure's order.", "The listed frequencies are harmonic, at Γ and transverse, with each degenerate set given once. Stability away from Γ wasn't calculated.", "The values leave out spin–orbit coupling.", "The remaining notes are on the crystal's structure and ground state.", "The gap of a halide in r²SCAN is typically 25 to 35% too narrow, by our tests."], "caution": "The crystal's structure or ground state is in some doubt; see the notes after the results.", "values": {"static_permittivity": 5.44, "electronic_permittivity": 2.08, "ionic_permittivity": 3.35, "refractive_index": 1.44, "principal_refractive_indices": [1.437, 1.445, 1.449], "birefringence": 0.012, "reflectance_below_the_gap": 0.033, "electronic_polarisability_Å3_per_formula_unit": 8.5, "static_permittivity_tensor": [[5.53, -0.12, 0.16], [-0.12, 5.48, -0.09], [0.16, -0.09, 5.31]], "electronic_permittivity_tensor": [[2.08, 0.01, 0], [0.01, 2.08, 0.01], [0, 0.01, 2.09]], "born_charges_e": [{"site": "Sr", "mean": 2.52, "tensor": [[2.48, 0.03, 0.03], [0.1, 2.51, 0.14], [-0.04, 0.14, 2.55]]}, {"site": "Sb", "mean": 4.1, "tensor": [[4.09, 0.13, 0.02], [0.04, 4.13, -0.12], [0.1, -0.13, 4.07]]}, {"site": "F1", "mean": -0.94, "tensor": [[-0.89, -0.39, -0.08], [-0.36, -1.26, -0.1], [-0.06, -0.07, -0.68]]}, {"site": "F2", "mean": -0.94, "tensor": [[-0.73, 0.06, -0.23], [0.08, -0.76, 0.28], [-0.26, 0.29, -1.34]]}, {"site": "F3", "mean": -0.79, "tensor": [[-0.93, 0.13, 0.16], [0.13, -0.68, -0.08], [0.15, -0.09, -0.76]]}, {"site": "F4", "mean": -1.19, "tensor": [[-1.51, 0.01, 0.02], [0.01, -1.0, -0.22], [0, -0.21, -1.05]]}, {"site": "F5", "mean": -0.94, "tensor": [[-0.76, -0.32, 0.05], [-0.31, -1.38, 0.17], [0.05, 0.15, -0.68]]}, {"site": "F6", "mean": -0.92, "tensor": [[-0.74, 0.06, -0.18], [0.06, -0.67, 0.08], [-0.12, 0.08, -1.35]]}, {"site": "F7", "mean": -0.88, "tensor": [[-1.02, 0.29, 0.21], [0.26, -0.9, -0.15], [0.19, -0.16, -0.74]]}], "infrared_active_frequencies_cm-1": [62, 76, 86, 110, 126, 132, 163, 183, 192, 216, 244, 255, 258, 259, 271, 281, 303, 306, 564, 575, 625, 626, 640, 681], "permittivity_that_each_adds": [0.45, 0.13, 0.17, 0.12, 0.22, 0.02, 0.73, 0.06, 0.02, 0.03, 0.47, 0.13, 0.13, 0.16, 0.15, 0.06, 0.01, 0.01, 0.01, 0.0, 0.09, 0.1, 0.02, 0.05], "other_optical_frequencies_cm-1": [50, 65, 72, 84, 92, 107, 116, 128, 146, 169, 196, 197, 204, 262, 263, 278, 286, 296, 301, 306, 308, 549, 568, 625, 637, 644, 693], "highest_polar_longitudinal_frequency_cm-1": 712}, "structure": {"cell": {"a": 4.716, "b": 7.368, "c": 8.068, "alpha": 104.03, "beta": 83.98, "gamma": 98.64}, "sites": [["Sr", "2i", 0.2423, 0.3234, 0.3459], ["Sb", "2i", 0.3296, 0.1828, 0.8203], ["F", "2i", 0.0947, -0.0506, 0.8206], ["F", "2i", 0.1923, 0.1822, 0.6064], ["F", "2i", 0.0365, 0.3173, 0.9388], ["F", "2i", 0.2547, 0.6005, 0.5808], ["F", "2i", 0.4266, 0.5914, 0.1969], ["F", "2i", 0.5377, 0.8074, 0.9631], ["F", "2i", 0.6191, 1.0373, 0.705]], "relaxed_in": "r²SCAN", "starting_structure": "a guess, made by putting other elements into another crystal's structure, and relaxing or resizing it with learned potentials"}, "ground_state": {"method": "r²SCAN", "program": "dft", "energy_above_hull_meV_per_atom": 0, "magnetic_order": "none"}, "notes_on_the_results": {"notes": ["Of the 3.35 that the ions add to the mean permittivity, 0.73 comes from the vibration at 163 cm⁻¹ (kinetic energy 70% F and 29% Sr), 0.47 from that at 244 cm⁻¹ (83% F and 15% Sr) and 0.45 from that at 62 cm⁻¹ (55% Sr, 31% F and 15% Sb). The polar vibrations' mean frequency, weighted by what each adds and taken over inverse squares, is 119 cm⁻¹.", "The lowest optical vibration's kinetic energy is 50% Sb and 47% F, and the highest one's 80% F and 20% Sb.", "The structure's symmetry forbids piezoelectricity.", "The remaining notes are on the crystal's structure and ground state.", "The crystal's relaxation moved far from the starting structure."]}, "run_times": {"this_property": ["r²SCAN DFPT Γ-point phonons, permittivity and Born charges with their ground state (18 atoms, 36 k-points, further k-points of its own for the field's response): 85 s on 16 vCPUs (Intel Xeon)."]}}